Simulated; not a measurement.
{"series": "Diffusion of F along the Σ3 (111)[1-10] symmetric tilt boundary of metals", "what_changes": "the host", "about": "These values are gathered from the members' own records, and the series may have further members that aren't given here. A pair of members is compared in the methods that have both. The methods disagree on it if two put it in opposite orders, each by more than any stated margin, and it's otherwise too close to tell if one is within that margin. Signs are counted likewise. A percentage is null where the mean size is within the margin. Agreement between methods doesn't show that they're right.", "quantities": [{"quantity": "activation energy in the easiest direction, in eV", "methods_and_checks": [{"for": ["Al (fcc)", "Cu (fcc)", "Mo (bcc)", "Rh (fcc)", "Ta (bcc)", "W (bcc)", "Ir (fcc)"], "about": "r²SCAN forms and saddles in the DFT code, from a learned potential's search, with the other methods as single points on those structures, scaled to their own lattices. They're at 0 K, with one defect in a small periodic cell. Each activation energy counts from the lowest state in its own cell, so a boundary that binds the mover can have a higher one than the crystal and still carry more. H, B, C, N and O were made to travel only as interstitials. This sort missed its lab check, of activation energies in metals. Differences between guests in one metal were off by 0.41 eV, or 148% of their measured size. Differences between metals' self-diffusion were off by 0.50 eV, or 54% of their measured size. Most guests' measurements are of the triple product, which includes segregation, and were compared with the route's top over the guest in the perfect crystal. The median of three of our higher-energy boundaries stood for a polycrystal. Each was taken in its easiest direction, though a real polycrystal needs the harder ones too."}, {"for": ["Co (fcc)"], "about": "Each activation energy counts from the lowest state in its own cell, so a boundary that binds the mover can have a higher one than the crystal and still carry more. H, B, C, N and O were made to travel only as interstitials. This sort missed its lab check, of activation energies in metals. Differences between guests in one metal were off by 0.41 eV, or 148% of their measured size. Differences between metals' self-diffusion were off by 0.50 eV, or 54% of their measured size. Most guests' measurements are of the triple product, which includes segregation, and were compared with the route's top over the guest in the perfect crystal. The median of three of our higher-energy boundaries stood for a polycrystal. Each was taken in its easiest direction, though a real polycrystal needs the harder ones too."}], "members": [{"member": "Al (fcc)", "r²SCAN": 0.84, "PBEsol": 0.59, "RPBE": 0.69}, {"member": "Co (fcc)"}, {"member": "Cu (fcc)", "r²SCAN": 1.08, "PBEsol": 1.18, "RPBE": 1.02}, {"member": "Mo (bcc)", "r²SCAN": 0.81, "PBEsol": 0.88, "RPBE": 0.67}, {"member": "Rh (fcc)", "r²SCAN": 2.31, "PBEsol": 2.45, "RPBE": 2.17}, {"member": "Ta (bcc)", "note": "For F as an interstitial, at the boundary: its highest hop along [1-10] moves 6 atoms at once, by 8.7 Å in all, in a cell only 9.3 Å wide, so its barrier may depend on that width.", "r²SCAN": 1.47, "PBEsol": 1.29, "RPBE": 1.29}, {"member": "W (bcc)", "r²SCAN": 0.55, "PBEsol": 0.66, "RPBE": 0.46}, {"member": "Ir (fcc)", "r²SCAN": 2.46, "PBEsol": 2.95, "RPBE": 2.38}]}, {"quantity": "segregation energy of the lowest state, in eV (negative where it's bound)", "methods_and_checks": [{"for": ["Al (fcc)", "Cu (fcc)", "Mo (bcc)", "Rh (fcc)", "Ta (bcc)", "W (bcc)", "Ir (fcc)"], "about": "r²SCAN forms and saddles in the DFT code, from a learned potential's search, with the other methods as single points on those structures, scaled to their own lattices. They're at 0 K, with one defect in a small periodic cell. Each activation energy counts from the lowest state in its own cell, so a boundary that binds the mover can have a higher one than the crystal and still carry more. H, B, C, N and O were made to travel only as interstitials. This sort missed its lab check, of activation energies in metals. Differences between guests in one metal were off by 0.41 eV, or 148% of their measured size. Differences between metals' self-diffusion were off by 0.50 eV, or 54% of their measured size. Most guests' measurements are of the triple product, which includes segregation, and were compared with the route's top over the guest in the perfect crystal. The median of three of our higher-energy boundaries stood for a polycrystal. Each was taken in its easiest direction, though a real polycrystal needs the harder ones too."}, {"for": ["Co (fcc)"], "about": "Each activation energy counts from the lowest state in its own cell, so a boundary that binds the mover can have a higher one than the crystal and still carry more. H, B, C, N and O were made to travel only as interstitials. This sort missed its lab check, of activation energies in metals. Differences between guests in one metal were off by 0.41 eV, or 148% of their measured size. Differences between metals' self-diffusion were off by 0.50 eV, or 54% of their measured size. Most guests' measurements are of the triple product, which includes segregation, and were compared with the route's top over the guest in the perfect crystal. The median of three of our higher-energy boundaries stood for a polycrystal. Each was taken in its easiest direction, though a real polycrystal needs the harder ones too."}], "members": [{"member": "Al (fcc)", "r²SCAN": -0.06, "PBEsol": -0.06, "RPBE": -0.07}, {"member": "Co (fcc)"}, {"member": "Cu (fcc)", "r²SCAN": 0.0, "PBEsol": 0.01, "RPBE": 0.0}, {"member": "Mo (bcc)", "r²SCAN": -2.43, "PBEsol": -2.26, "RPBE": -2.07}, {"member": "Rh (fcc)", "r²SCAN": -0.16, "PBEsol": -0.17, "RPBE": -0.15}, {"member": "Ta (bcc)", "note": "For F as an interstitial, at the boundary: its highest hop along [1-10] moves 6 atoms at once, by 8.7 Å in all, in a cell only 9.3 Å wide, so its barrier may depend on that width.", "r²SCAN": -0.9, "PBEsol": -1.03, "RPBE": -0.95}, {"member": "W (bcc)", "r²SCAN": -3.05, "PBEsol": -2.79, "RPBE": -2.59}, {"member": "Ir (fcc)", "r²SCAN": -0.27, "PBEsol": -0.27, "RPBE": -0.26}]}, {"quantity": "activation energy in the easiest direction less the perfect crystal's, in eV", "methods_and_checks": [{"for": ["Al (fcc)", "Cu (fcc)", "Mo (bcc)", "Rh (fcc)", "Ta (bcc)", "W (bcc)", "Ir (fcc)"], "about": "r²SCAN forms and saddles in the DFT code, from a learned potential's search, with the other methods as single points on those structures, scaled to their own lattices. They're at 0 K, with one defect in a small periodic cell. Each activation energy counts from the lowest state in its own cell, so a boundary that binds the mover can have a higher one than the crystal and still carry more. H, B, C, N and O were made to travel only as interstitials. This sort missed its lab check, of activation energies in metals. Differences between guests in one metal were off by 0.41 eV, or 148% of their measured size. Differences between metals' self-diffusion were off by 0.50 eV, or 54% of their measured size. Most guests' measurements are of the triple product, which includes segregation, and were compared with the route's top over the guest in the perfect crystal. The median of three of our higher-energy boundaries stood for a polycrystal. Each was taken in its easiest direction, though a real polycrystal needs the harder ones too."}, {"for": ["Co (fcc)"], "about": "Each activation energy counts from the lowest state in its own cell, so a boundary that binds the mover can have a higher one than the crystal and still carry more. H, B, C, N and O were made to travel only as interstitials. This sort missed its lab check, of activation energies in metals. Differences between guests in one metal were off by 0.41 eV, or 148% of their measured size. Differences between metals' self-diffusion were off by 0.50 eV, or 54% of their measured size. Most guests' measurements are of the triple product, which includes segregation, and were compared with the route's top over the guest in the perfect crystal. The median of three of our higher-energy boundaries stood for a polycrystal. Each was taken in its easiest direction, though a real polycrystal needs the harder ones too."}], "members": [{"member": "Al (fcc)", "r²SCAN": -0.02, "PBEsol": -0.04, "RPBE": -0.02}, {"member": "Co (fcc)"}, {"member": "Cu (fcc)", "r²SCAN": -0.02, "PBEsol": -0.03, "RPBE": -0.02}, {"member": "Mo (bcc)", "r²SCAN": 0.24, "PBEsol": 0.23, "RPBE": -0.04}, {"member": "Rh (fcc)", "r²SCAN": -0.15, "PBEsol": -0.02, "RPBE": -0.15}, {"member": "Ta (bcc)", "note": "For F as an interstitial, at the boundary: its highest hop along [1-10] moves 6 atoms at once, by 8.7 Å in all, in a cell only 9.3 Å wide, so its barrier may depend on that width.", "r²SCAN": 0.96, "PBEsol": 0.84, "RPBE": 0.89}, {"member": "W (bcc)", "r²SCAN": -0.41, "PBEsol": -0.38, "RPBE": -0.68}, {"member": "Ir (fcc)", "r²SCAN": -0.48, "PBEsol": -0.32, "RPBE": -0.43}]}, {"quantity": "activation energy of that mover's dilute flux in the easiest direction less the perfect crystal's, in eV (with the segregation energy counted)", "methods_and_checks": [{"for": ["Al (fcc)", "Cu (fcc)", "Mo (bcc)", "Rh (fcc)", "Ta (bcc)", "W (bcc)", "Ir (fcc)"], "about": "r²SCAN forms and saddles in the DFT code, from a learned potential's search, with the other methods as single points on those structures, scaled to their own lattices. They're at 0 K, with one defect in a small periodic cell. Each activation energy counts from the lowest state in its own cell, so a boundary that binds the mover can have a higher one than the crystal and still carry more. H, B, C, N and O were made to travel only as interstitials. This sort missed its lab check, of activation energies in metals. Differences between guests in one metal were off by 0.41 eV, or 148% of their measured size. Differences between metals' self-diffusion were off by 0.50 eV, or 54% of their measured size. Most guests' measurements are of the triple product, which includes segregation, and were compared with the route's top over the guest in the perfect crystal. The median of three of our higher-energy boundaries stood for a polycrystal. Each was taken in its easiest direction, though a real polycrystal needs the harder ones too."}, {"for": ["Co (fcc)"], "about": "Each activation energy counts from the lowest state in its own cell, so a boundary that binds the mover can have a higher one than the crystal and still carry more. H, B, C, N and O were made to travel only as interstitials. This sort missed its lab check, of activation energies in metals. Differences between guests in one metal were off by 0.41 eV, or 148% of their measured size. Differences between metals' self-diffusion were off by 0.50 eV, or 54% of their measured size. Most guests' measurements are of the triple product, which includes segregation, and were compared with the route's top over the guest in the perfect crystal. The median of three of our higher-energy boundaries stood for a polycrystal. Each was taken in its easiest direction, though a real polycrystal needs the harder ones too."}], "members": [{"member": "Al (fcc)", "r²SCAN": -0.08, "PBEsol": -0.1, "RPBE": -0.09}, {"member": "Co (fcc)"}, {"member": "Cu (fcc)", "r²SCAN": -0.02, "PBEsol": -0.03, "RPBE": -0.02}, {"member": "Mo (bcc)", "r²SCAN": -2.19, "PBEsol": -2.03, "RPBE": -2.11}, {"member": "Rh (fcc)", "r²SCAN": -0.31, "PBEsol": -0.19, "RPBE": -0.3}, {"member": "Ta (bcc)", "note": "For F as an interstitial, at the boundary: its highest hop along [1-10] moves 6 atoms at once, by 8.7 Å in all, in a cell only 9.3 Å wide, so its barrier may depend on that width.", "r²SCAN": 0.06, "PBEsol": -0.19, "RPBE": -0.06}, {"member": "W (bcc)", "r²SCAN": -3.46, "PBEsol": -3.17, "RPBE": -3.27}, {"member": "Ir (fcc)", "r²SCAN": -0.74, "PBEsol": -0.6, "RPBE": -0.68}]}]}